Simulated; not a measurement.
{"material": "Pca2₁ ZrO₂(110) on F-43m CdS(110)", "family": "junctions of semiconductors and insulators", "design": {"substrate": "CdS F-43m", "film": "ZrO2 Pca2_1", "fit": 1}, "method": "One abrupt interface between two stoichiometric slabs in vacuum, at 0 K, with the film strained to the substrate. Each crystal was relaxed beforehand in r²SCAN+rVV10 in VASP. The learned potential PET-MAD ranked its faces and endings, and with D3 chose the arrangement, and but for a ferromagnet set the film's thinning and inner displacements and each slab's far face, which DFT holds as they are. r²SCAN+rVV10 in our DFT code (PAW, 480 eV, dipole correction) relaxed up to 6 Å on each side of the interface, and the same atoms of each slab alone, for up to three pairs of endings. The values are those of the pair with the highest work of separation less what its two cuts cost in the potential. Band edges are those of the unstrained bulk crystals in HSE06, plus any spin–orbit shift from r²SCAN in VASP, lined up by the atoms' potentials in each slab's middle, and followed to the interface along any field there.", "check_against_measurements": {"summary": "The valence offsets were compared with published measurements on 103 pairs, whatever face was measured, and the conduction offsets on 40, many of them derived from measured gaps. They were 0.91 and 0.93 eV off (root mean square). Half of the valence offsets were within 0.38 eV, but 19 missed by over 1 eV, and the worst by 3.9 eV. Sorted afterwards, those with a face that is said to be made neutral by a partly filled plane, or with a warning of a field, did no better than predicting no change, and those with a gap of over 6 eV were about 1.2 eV off. The work and the dipole are unchecked. About a fifth of the library was added after this comparison: most of its magnets, ordered alloys and semimetals, every crystal of over 24 atoms, and those with Pr, Nd or a noble gas.", "properties": {"valence offset": {"bar": "missed, with a mean error in a change of 0.92 eV, against a bar of 0.35 and 1.76 for predicting no change", "least_change_taken_as_resolved": "0.95 eV"}, "conduction offset": {"bar": "missed, with a mean error in a change of 0.70 eV, against a bar of 0.35 and 1.42 for predicting no change", "least_change_taken_as_resolved": "0.95 eV"}}}, "known_limit": "Where a line on other endings gives only their values, their warnings weren't printed. Such an ending may have a field, charge in its bands, next to no gap or rearranged atoms, as about half of those in a test of junctions did. Our DFT code often warns that a k-mesh, which is shifted off Γ, lacks the crystal's symmetry. For 107 bulk crystals with that warning, the HSE06 gaps were within 0.1 eV of VASP's. Its effect on the slabs is untested.", "warnings": ["Nothing tests whether the two crystals would react, or whether this interface could be grown. Other faces, endings or oxygen contents can give very different values."], "substrate": {"formula": "CdS", "space_group": "F-43m", "lattice_lengths_A": [5.862, 5.862, 5.862], "face": "(110)", "cells_in_the_ending": 1, "outer_planes_before_relaxing": "CdS, CdS at 2.1 Å", "hse06_gap_eV": 2.11, "spin_orbit_coupling_included": true, "bare_ionisation_energy_eV": 6.69, "bare_electron_affinity_eV": 4.58}, "film": {"formula": "ZrO2", "space_group": "Pca2_1", "lattice_lengths_A": [5.272, 5.064, 5.085], "face": "(110)", "cells_in_the_ending": 1, "outer_planes_before_relaxing": "ZrO₃, Zr at 0.4 Å, O at 0.9 Å, O at 1.3 Å", "hse06_gap_eV": 5.5, "spin_orbit_coupling_included": true, "bare_ionisation_energy_eV": 6.96, "bare_electron_affinity_eV": 1.46}, "fit": "2 cells of ZrO₂(110) on 3 of CdS(110), with [1-10] along [1-1-2], in 72.9 Å² and 186 atoms; the film is strained by −0.2% and −1.8% in the plane and +0.9% along its normal", "values": {"valence_offset_eV": -1.3, "conduction_offset_eV": 2.1, "work_of_separation_J_per_m2": 0.89, "shortest_distance_across_A": 2.17, "interface_dipole_eV": -1.03, "alignment": "straddling (type I), with the lower conduction edge in CdS and the higher valence edge in CdS"}, "standard_errors": {}, "definitions": {"valence_offset_eV": "The film's valence edge less the substrate's.", "conduction_offset_eV": "The film's conduction edge less the substrate's.", "work_of_separation_J_per_m2": "The energy to part the interface into two relaxed slabs, with the film still strained.", "shortest_distance_across_A": "The shortest distance between an atom of the substrate and one of the film.", "interface_dipole_eV": "How far joining raises the film's levels against the substrate's, from where a common vacuum level puts them."}, "search": ["the learned potential PET-MAD, with D3's dispersion, relaxed 64 placings of 2 pairs of endings, and has a work of separation of 0.92 J/m² for this one", "CdS ends, before relaxing and in one cell of its face, in CdS, CdS at 2.1 Å", "ZrO₂ ends, before relaxing and in one cell of its face, in ZrO₃, Zr at 0.4 Å, O at 0.9 Å, O at 1.3 Å"], "other_endings": ["in the same DFT with ZrO₂ ending in O, Zr₂O at 0.6 Å, O₂ at 0.9 Å, ZrO₃ at 2.4 Å, which ranks 0.18 J/m² behind: valence offset −1.36 eV, conduction offset +2.03 eV, dipole −0.95 eV and work of separation 0.76 J/m²"], "bonding": "shortest distance across 2.17 Å (O–Cd, the film's atom first); contacts within 1.17 times their covalent radii and 0.7 Å of both atoms' shortest: O–Cd 4.1 per nm² at 2.17–2.27 Å, Zr–S 4.1 per nm² at 2.68–2.77 Å", "structure": {"cell_A": [[4.145, 5.862, 0.0], [-8.29, 5.862, 0.0], [0.0, 0.0, 53.76]], "symbols": "Cd S Cd S Cd S Cd S Cd S Cd S Cd S Cd S Cd S Cd S Cd S Cd S Cd S Cd S Cd S Cd S Cd S Cd S Cd S Cd S Cd S Cd S Cd S Cd S Cd S Cd S Cd S Cd S Cd S Cd S Cd S Cd S Cd S O O O Zr Zr O O Zr Zr O O O O O O Zr Zr O O Zr Zr O O O O O O Zr Zr O O Zr Zr O O O O O O Zr Zr O O Zr Zr O O O O O O Zr Zr O O Zr Zr O O O O O O Zr Zr O O Zr Zr O O O O O O Zr Zr O O Zr Zr O O O O O O Zr Zr O O Zr Zr O O O O O O Zr Zr O O Zr Zr O O O O O O Zr Zr O O Zr Zr O O O", "substrate_atoms": 66, "positions_from_the_learned_potential_A": [[-4.14, 6.3, 7.68], [-2.06, 7.45, 7.04], [-2.07, 8.83, 9.13], [-4.14, 10.28, 9.3], [-4.14, 5.91, 11.37], [-2.07, 7.37, 11.27], [-2.07, 8.79, 13.38], [-4.15, 10.26, 13.38], [-4.15, 5.86, 15.45], [-2.07, 7.33, 15.45], [-2.07, 8.79, 17.52], [-4.15, 10.26, 17.52], [-4.15, 5.86, 19.6], [-2.07, 7.33, 19.6], [-2.07, 8.79, 21.67], [-4.15, 10.26, 21.67], [-4.09, 5.79, 23.82], [-2.06, 7.32, 23.68], [-1.71, 8.9, 25.59], [-3.94, 10.11, 25.53], [-4.18, 6.83, 27.62], [-1.72, 7.43, 27.65], [0.01, 0.44, 7.68], [-6.21, 7.45, 7.04], [2.08, 2.96, 9.13], [0.01, 4.42, 9.3], [0.0, 0.05, 11.37], [-6.21, 7.37, 11.27], [2.07, 2.93, 13.38], [0.0, 4.4, 13.38], [0.0, 0.0, 15.45], [-6.22, 7.33, 15.45], [2.07, 2.93, 17.52], [0.0, 4.4, 17.52], [0.0, 0.0, 19.6], [-6.22, 7.33, 19.6], [2.07, 2.93, 21.67], [0.0, 4.4, 21.67], [-0.01, 0.12, 23.66], [-6.15, 7.31, 23.72], [2.01, 3.29, 25.5], [-0.31, 4.21, 25.66], [-7.78, 5.81, 27.39], [-6.43, 7.85, 27.64], [0.01, 6.3, 7.68], [-2.06, 1.59, 7.04], [-2.07, 2.96, 9.13], [-4.14, 4.42, 9.3], [0.0, 5.91, 11.37], [-2.07, 1.51, 11.27], [-2.07, 2.93, 13.38], [-4.15, 4.4, 13.38], [0.0, 5.86, 15.45], [-2.07, 1.47, 15.45], [-2.07, 2.93, 17.52], [-4.15, 4.4, 17.52], [0.0, 5.86, 19.6], [-2.07, 1.47, 19.6], [-2.07, 2.93, 21.67], [-4.15, 4.4, 21.67], [-0.04, 5.83, 23.74], [1.99, 7.32, 23.78], [-2.23, 2.6, 26.13], [-3.98, 4.62, 26.09], [-0.21, 5.37, 27.9], [2.12, 6.34, 27.55], [-0.04, 3.48, 46.72], [-4.01, 11.54, 46.68], [-6.25, 7.76, 46.53], [-0.1, 5.45, 46.28], [-2.09, 2.79, 46.24], [1.7, 6.48, 46.19], [-5.47, 9.73, 45.3], [1.07, 2.74, 44.91], [3.25, 5.79, 44.89], [-0.94, 2.12, 44.59], [0.27, 4.71, 44.49], [-7.17, 6.44, 44.48], [1.98, 6.26, 43.08], [1.97, 2.8, 43.03], [-4.29, 10.58, 42.93], [-2.21, 2.49, 42.78], [-0.07, 5.57, 42.63], [-0.6, 3.56, 42.16], [0.62, 0.9, 41.72], [3.08, 5.58, 41.19], [1.07, 2.75, 41.06], [1.07, 4.97, 40.93], [-1.98, 1.65, 40.85], [-5.21, 9.26, 40.82], [-0.16, 3.22, 39.38], [3.96, 5.64, 39.35], [-6.46, 7.52, 39.26], [-0.22, 5.33, 39.14], [-2.22, 2.49, 39.01], [1.38, 6.37, 38.48], [2.61, 3.71, 38.03], [0.92, 2.54, 37.5], [3.05, 5.57, 37.37], [-1.09, 1.92, 37.25], [0.01, 4.46, 37.16], [-7.37, 6.21, 37.13], [1.83, 6.03, 35.69], [1.8, 2.59, 35.66], [-4.47, 10.34, 35.57], [-2.38, 2.28, 35.45], [-0.23, 5.31, 35.32], [-0.77, 3.32, 34.79], [-7.81, 6.51, 34.32], [2.92, 5.34, 33.83], [0.91, 2.53, 33.69], [0.92, 4.76, 33.6], [2.09, 7.28, 33.48], [-5.39, 9.0, 33.41], [-0.23, 3.09, 32.0], [3.75, 5.32, 31.96], [-6.64, 7.27, 31.81], [-0.38, 5.14, 31.75], [-2.33, 2.3, 31.65], [1.23, 6.18, 31.16], [-5.66, 9.28, 30.44], [0.78, 2.32, 30.11], [2.79, 5.43, 30.08], [-1.13, 1.7, 30.15], [0.16, 4.22, 29.7], [-7.68, 5.82, 29.67], [-4.18, 6.42, 46.72], [0.13, 8.61, 46.68], [-2.1, 4.83, 46.53], [-4.24, 8.38, 46.28], [-6.23, 5.72, 46.24], [-2.44, 9.42, 46.19], [-1.32, 6.8, 45.3], [-3.07, 5.67, 44.91], [-0.89, 8.73, 44.89], [-5.08, 5.05, 44.59], [-3.88, 7.64, 44.49], [-3.02, 3.51, 44.48], [-2.16, 9.19, 43.08], [-2.18, 5.73, 43.03], [-0.15, 7.65, 42.93], [-6.35, 5.42, 42.78], [-4.21, 8.51, 42.63], [-4.74, 6.49, 42.16], [-3.53, 3.83, 41.72], [-1.07, 8.52, 41.19], [-3.08, 5.69, 41.06], [-3.07, 7.9, 40.93], [-6.12, 4.58, 40.85], [-1.07, 6.33, 40.82], [-4.3, 6.15, 39.38], [-0.19, 8.57, 39.35], [-2.31, 4.59, 39.26], [-4.37, 8.26, 39.14], [-6.36, 5.42, 39.01], [-2.76, 9.3, 38.48], [-1.54, 6.64, 38.03], [-3.22, 5.47, 37.5], [-1.09, 8.5, 37.37], [-5.23, 4.86, 37.25], [-4.14, 7.39, 37.16], [-3.22, 3.28, 37.13], [-2.32, 8.97, 35.69], [-2.35, 5.52, 35.66], [-0.32, 7.41, 35.57], [-6.52, 5.21, 35.45], [-4.37, 8.24, 35.32], [-4.92, 6.26, 34.79], [-3.71, 3.58, 34.37], [-1.26, 8.29, 33.84], [-3.24, 5.46, 33.75], [-3.25, 7.65, 33.58], [-2.18, 10.2, 33.46], [-1.22, 6.11, 33.45], [-4.5, 5.85, 32.07], [-0.33, 8.23, 32.01], [-2.45, 4.37, 32.03], [-4.53, 7.99, 31.66], [-6.6, 5.16, 31.56], [-2.85, 8.95, 31.15], [-1.6, 6.25, 30.45], [-3.47, 5.16, 30.38], [-1.15, 8.33, 30.12], [-5.41, 4.54, 29.97], [-4.19, 6.98, 29.85], [-3.35, 3.12, 29.83]], "relaxed_positions_A": [[-4.14, 6.3, 7.68], [-2.06, 7.45, 7.04], [-2.07, 8.83, 9.13], [-4.14, 10.28, 9.3], [-4.14, 5.91, 11.37], [-2.07, 7.37, 11.27], [-2.07, 8.79, 13.38], [-4.15, 10.26, 13.38], [-4.15, 5.86, 15.45], [-2.07, 7.33, 15.45], [-2.07, 8.79, 17.52], [-4.15, 10.26, 17.52], [-4.15, 5.86, 19.6], [-2.07, 7.33, 19.6], [-2.07, 8.79, 21.67], [-4.15, 10.26, 21.67], [-4.09, 5.8, 23.81], [-2.05, 7.32, 23.68], [-1.7, 8.89, 25.6], [-3.93, 10.1, 25.53], [-4.18, 6.83, 27.64], [-1.72, 7.44, 27.66], [0.01, 0.44, 7.68], [-6.21, 7.45, 7.04], [2.08, 2.96, 9.13], [0.01, 4.42, 9.3], [0.0, 0.05, 11.37], [-6.21, 7.37, 11.27], [2.07, 2.93, 13.38], [0.0, 4.4, 13.38], [0.0, 0.0, 15.45], [-6.22, 7.33, 15.45], [2.07, 2.93, 17.52], [0.0, 4.4, 17.52], [0.0, 0.0, 19.6], [-6.22, 7.33, 19.6], [2.07, 2.93, 21.67], [0.0, 4.4, 21.67], [-0.01, 0.11, 23.66], [-6.16, 7.32, 23.72], [2.0, 3.3, 25.5], [-0.32, 4.21, 25.66], [-7.77, 5.79, 27.4], [-6.44, 7.86, 27.65], [0.01, 6.3, 7.68], [-2.06, 1.59, 7.04], [-2.07, 2.96, 9.13], [-4.14, 4.42, 9.3], [0.0, 5.91, 11.37], [-2.07, 1.51, 11.27], [-2.07, 2.93, 13.38], [-4.15, 4.4, 13.38], [0.0, 5.86, 15.45], [-2.07, 1.47, 15.45], [-2.07, 2.93, 17.52], [-4.15, 4.4, 17.52], [0.0, 5.86, 19.6], [-2.07, 1.47, 19.6], [-2.07, 2.93, 21.67], [-4.15, 4.4, 21.67], [-0.04, 5.83, 23.73], [2.0, 7.32, 23.78], [-2.23, 2.59, 26.13], [-3.97, 4.62, 26.1], [-0.23, 5.37, 27.9], [2.11, 6.32, 27.54], [-0.03, 3.49, 46.73], [-4.01, 11.54, 46.68], [-6.24, 7.76, 46.53], [-0.1, 5.45, 46.29], [-2.08, 2.79, 46.24], [1.7, 6.49, 46.2], [-5.46, 9.73, 45.31], [1.08, 2.74, 44.92], [3.26, 5.8, 44.9], [-0.93, 2.12, 44.59], [0.27, 4.71, 44.5], [-7.16, 6.44, 44.49], [1.99, 6.26, 43.09], [1.97, 2.8, 43.04], [-4.29, 10.58, 42.93], [-2.2, 2.49, 42.79], [-0.07, 5.58, 42.64], [-0.59, 3.56, 42.17], [0.62, 0.9, 41.73], [3.08, 5.59, 41.19], [1.07, 2.76, 41.07], [1.07, 4.97, 40.94], [-1.98, 1.65, 40.86], [-5.21, 9.26, 40.83], [-0.16, 3.22, 39.39], [3.96, 5.64, 39.35], [-6.45, 7.52, 39.27], [-0.22, 5.33, 39.15], [-2.21, 2.49, 39.02], [1.39, 6.37, 38.48], [2.61, 3.71, 38.04], [0.93, 2.54, 37.51], [3.06, 5.57, 37.38], [-1.08, 1.93, 37.26], [0.01, 4.46, 37.17], [-7.36, 6.21, 37.14], [1.83, 6.04, 35.7], [1.8, 2.59, 35.67], [-4.46, 10.34, 35.58], [-2.37, 2.28, 35.46], [-0.22, 5.31, 35.33], [-0.77, 3.33, 34.8], [-7.81, 6.52, 34.33], [2.92, 5.34, 33.84], [0.91, 2.53, 33.69], [0.92, 4.76, 33.6], [2.09, 7.28, 33.49], [-5.39, 9.0, 33.41], [-0.23, 3.09, 32.0], [3.75, 5.33, 31.97], [-6.64, 7.27, 31.8], [-0.38, 5.14, 31.75], [-2.32, 2.3, 31.65], [1.24, 6.18, 31.17], [-5.67, 9.28, 30.45], [0.77, 2.33, 30.11], [2.79, 5.43, 30.08], [-1.13, 1.69, 30.15], [0.14, 4.22, 29.71], [-7.68, 5.82, 29.67], [-4.18, 6.42, 46.73], [0.13, 8.61, 46.68], [-2.1, 4.83, 46.53], [-4.24, 8.38, 46.29], [-6.23, 5.72, 46.24], [-2.44, 9.42, 46.2], [-1.32, 6.8, 45.31], [-3.07, 5.67, 44.92], [-0.89, 8.73, 44.9], [-5.08, 5.05, 44.59], [-3.87, 7.64, 44.5], [-3.02, 3.51, 44.49], [-2.16, 9.19, 43.09], [-2.18, 5.73, 43.04], [-0.15, 7.65, 42.93], [-6.35, 5.42, 42.79], [-4.21, 8.51, 42.64], [-4.74, 6.49, 42.17], [-3.52, 3.83, 41.73], [-1.06, 8.52, 41.19], [-3.08, 5.69, 41.07], [-3.07, 7.91, 40.94], [-6.12, 4.58, 40.86], [-1.06, 6.33, 40.83], [-4.3, 6.15, 39.39], [-0.19, 8.57, 39.35], [-2.31, 4.59, 39.27], [-4.36, 8.26, 39.15], [-6.36, 5.42, 39.02], [-2.76, 9.31, 38.48], [-1.53, 6.64, 38.04], [-3.22, 5.47, 37.51], [-1.09, 8.5, 37.38], [-5.23, 4.86, 37.26], [-4.13, 7.39, 37.17], [-3.22, 3.28, 37.14], [-2.31, 8.97, 35.7], [-2.34, 5.53, 35.67], [-0.32, 7.41, 35.58], [-6.52, 5.22, 35.46], [-4.37, 8.24, 35.33], [-4.91, 6.26, 34.8], [-3.71, 3.59, 34.37], [-1.26, 8.29, 33.84], [-3.23, 5.46, 33.76], [-3.25, 7.66, 33.59], [-2.17, 10.2, 33.46], [-1.22, 6.11, 33.46], [-4.49, 5.87, 32.07], [-0.33, 8.22, 32.01], [-2.45, 4.36, 32.03], [-4.54, 7.99, 31.67], [-6.6, 5.16, 31.56], [-2.85, 8.95, 31.15], [-1.6, 6.25, 30.46], [-3.46, 5.17, 30.38], [-1.16, 8.34, 30.12], [-5.4, 4.55, 29.98], [-4.19, 6.98, 29.84], [-3.36, 3.12, 29.84]], "largest_force_eV_per_A": 0.026}, "run_times": ["structure search with the learned potential PET-MAD and D3 (186 atoms): 505 s on 16 vCPUs (AMD EPYC).", "r²SCAN+rVV10 potentials and edges of a bulk crystal in our DFT code, 2 runs (2 to 12 atoms): 8 to 13 s each on 16 vCPUs (Intel Xeon).", "HSE06 band edges of a bulk crystal in our DFT code, 2 runs (2 to 12 atoms): 7 to 8 s each on 16 vCPUs (AMD EPYC, Intel Xeon).", "r²SCAN+rVV10 relaxation of a slab in our DFT code, 5 runs (66 to 186 atoms): 32 to 206 s each on 16 vCPUs (AMD EPYC).", "r²SCAN+rVV10 single point of a slab in our DFT code, 5 runs (66 to 186 atoms): 31 to 180 s each on 16 vCPUs (AMD EPYC)."]}